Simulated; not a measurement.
{"formula": "LaNiC", "space_group": "P4_2/mmc", "property": "orbital make-up of the electronic states", "method": {"name": "r²SCAN, with Löwdin's projections of the states", "program": "our DFT code", "known_error": "In our tests on 61 crystals, our DFT code and VASP agreed within 0.05 eV on a centre and 1 point on a share nine times in ten, but another choice of orbitals often changes a share by 10 to 60% of itself, and typically moves a centre by 0.1 eV, or by 0.3 for an early metal's d and 0.7 for a metal's p."}, "notes": ["Our DFT code projects the states on free atoms' orbitals, made orthogonal by Löwdin's method, and our own script averages over energy, so counts and shares are approximate.", "A shell's centre is the mean energy of the middle 80% of its filled states, over all its element's atoms, and its marks are the means around their 10% and 90% points. Its count includes its share of the bonds, so a formally empty shell has one too.", "Energies are from the Fermi level, and states are counted down to −12 eV, or −17 for La 5d and C 2p. A shell may have gaps between its marks, so its centre is a mean and needn't be a level. Weight in a distant band can pull a mark far out, and the centre too.", "Densities of states are of both spins, and are converged to about 5%, except beside narrow peaks and in dips. Those at the Fermi level are averaged over about 0.1 eV, so beside a steep edge they take in its tail.", "The rest of the states lies in shells that aren't named, such as most elements' outer s, or in no orbital, as between the atoms. Most metals' empty p shells aren't projected on, so their neighbours' counts and shares take in part of that weight.", "The d shell of La is wide enough to take in part of the neighbours' states, so its weight in the filled states and at the Fermi level can be too high.", "The f shell of La is empty in the free atom, so its count is mixed in from other states, and its weight in the filled states and at the Fermi level depends much on the projection."], "values": {"filled_shells": {"La 5d": {"electrons_per_atom": 2.1, "centre_eV": null, "lower_mark_eV": null, "upper_mark_eV": -0.7}, "La 4f": {"electrons_per_atom": 0.2, "centre_eV": -2.17, "lower_mark_eV": -6.2, "upper_mark_eV": -0.5}, "Ni 3d": {"electrons_per_atom": 8.7, "centre_eV": -2.29, "lower_mark_eV": -4.0, "upper_mark_eV": -1.2}, "C 2p": {"electrons_per_atom": 3.3, "centre_eV": -3.13, "lower_mark_eV": -5.3, "upper_mark_eV": -1.1}}, "states_at_the_fermi_level_per_eV_per_atom": 0.37, "mean_states_per_eV_per_atom_in_ranges_from_the_fermi_level": {"−1.5 to 0 eV": 0.57, "−0.3 to 0 eV": 0.32, "0 to 0.3 eV": 0.42, "0 to 1.5 eV": 0.63}, "shares_at_the_fermi_level_percent": {"Ni 3d": 39, "La 5d": 25, "C 2p": 25, "La 4f": 5, "the rest": 6}, "states_at_the_fermi_level_per_eV_per_atom_of_its_element": {"La 5d": 0.28, "La 4f": 0.051, "Ni 3d": 0.44, "C 2p": 0.28}}, "structure": {"cell": {"a": 3.679, "c": 7.662}, "sites": [["La", "2e", 0, 0, 0.25], ["Ni", "2b", 0.5, 0.5, 0], ["C", "2c", 0, 0.5, 0]], "relaxed_in": "r²SCAN", "starting_structure": "a guess, made by putting other elements into a known structure and scaling its cell"}, "ground_state": {"method": "r²SCAN", "program": "our DFT code", "energy_above_hull_meV_per_atom": 0, "magnetic_order": "none"}, "notes_on_the_results": {"notes": ["Part of La 5d lies far down, among the s bands, which pull its lower mark down to −8.9 eV, and can pull its centre too, which comes out at −2.92 eV, so neither is given as a value.", "Within 1.5 eV of the Fermi level the density of states, per eV and atom and averaged over about 0.1 eV, is highest (1.41) at the lower end of that range. Within 1.5 eV of the Fermi level it is lowest (0.29) at −0.30 eV."]}, "run_times": {"this_property": ["Our DFT code, r²SCAN single point with density of states (6 atoms, 500 k-points, 2,916-point k-mesh for the density of states): 29 s on 4 vCPUs (AMD EPYC)."]}}